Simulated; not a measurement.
{"title": "Diffusion of Br through RhSi, as an interstitial", "series": ["Br in silicides, between the sites", "Light impurities in RhSi, between the sites"], "method": "Plane-wave PAW DFT in VASP 6.6.1, in a neutral periodic cell of the ideal crystal, of fixed size, with no spin–orbit coupling. The supercells have no spin, though PBEsol tested the guest's main structures for a moment. The learned potentials PET-OMat-S 1.0 and PET-MAD-S 1.6 proposed structures and shaped the optimiser's steps, and give none of the values. r²SCAN relaxed them with quicker settings: a coarse 2×2×2 k-mesh, a smearing of 0.2 eV, a cutoff of 400 eV, and softer PAW datasets, some with fewer semicore shells. Those also gave the guest's force constants, by central differences with the host held still. Its final energies are single points at 500 eV, with the recommended or harder datasets, on a 5×5×5 mesh in the coarse mesh's density (Harris's energy), extrapolated from a smearing of 0.1 eV to none. For those each structure was given any symmetry that it had within 0.1 Å, and stretched to those datasets' lattice, which was relaxed at 800 eV. r²SCAN+rVV10, PBEsol and RPBE gave single points at those structures on the coarse mesh, stretched to each one's own lattice (for r²SCAN+rVV10 only to first order, by the pressure), and take r²SCAN's correction for the mesh and its force constants. Each relaxed its own gases and elements.", "search": "Between them the potentials found 47 forms and tried 225 paths. r²SCAN's runs on those that could matter numbered 91 for single points, 4 for relaxations and 9 for searches for saddles. Each new saddle that converged was followed down to its ends. Twenty random cases were searched again, harder and from another seed but with the same potentials. They gave no path that was over 0.02 eV (1%) lower. The guest may push out a host atom that stays near, but the crystal has no other defect. In a real film, grain boundaries are often much faster than the lattice.", "definitions": "A migration barrier is the highest saddle of the lowest path found on which the guest can travel without end in those directions, over its lowest form. Directions are on the conventional cell's three axes. The diffusivity is a lone interstitial's, from harmonic transition-state theory for each hop found, summed over the crystal's network of them. It counts only the guest's own vibrations, and leaves out the host's, tunnelling, recrossing, expansion, melting and changes of phase. The theory fails where a barrier is under a few kT, and an error of 0.1 eV is 0.75 decades at 400 °C. The activation energy and D₀ are those of the tangent to ln D against 1/kT. The permeability is the interstitials' steady flux times a film's thickness, with 1 bar of each named gas on one side and no guest on the other. It assumes a dilute solution, surfaces in equilibrium with the gases, and that no compound of the guest forms, so under a reactive gas it's only a coefficient, to be scaled down to the guest's real activity. A relaxation volume is the defect's swelling of the crystal at a fixed shape: the rise in the cell's pressure times its volume, over the bulk modulus for an even scaling of the perfect crystal. A free crystal's can differ much where the crystal is anisotropic or its atoms shift under pressure, and a small one even in sign. The strain energy is roughly what the even swelling would release, and hasn't been taken off.", "known_errors": "We found no sound measurement for this sort of guest and host, so these values are unchecked. In tests, a still finer mesh moved barriers by up to 0.04 eV (3%) in eight cases, harder datasets at 600 eV by up to 0.01 eV (1%) in six, and a self-consistent density by as much in five. The fine mesh's own correction can be 0.2 eV (about 10%), so the path that the coarse one chose may not be quite the lowest. The cell's size wasn't tested. Relaxation volumes come from the coarse mesh, and were up to 12% off for five interstitials, and probably about 20% for copper's vacancy, though one doubtful test gave 50%. A hop that seemed to lie well under the highest had only one single point, which can miss its top.", "doubts": ["Some of these results are doubtful; see the notes after them."], "host": {"name": "RhSi", "structure": "MnP type", "space_group": "Pnma (62)", "r²SCAN lattice constants, Å": [5.548, 3.093, 6.38], "r²SCAN bulk modulus, under a uniform stretch with no relaxation, GPa": 228, "supercell": "96 sites, about 11 Å or more from their images", "formation energy, eV per atom": {"r²SCAN": -0.84, "r²SCAN+rVV10": -0.85, "PBEsol": -0.89, "RPBE": -0.8}, "r²SCAN mean Bader charges, e": {"Rh": -0.83, "Si": 0.83}}, "traps": "In r²SCAN, the Rh vacancy binds this guest by 3.38 eV. In r²SCAN, the Si vacancy binds this guest by 5.26 eV. With vacancies in equilibrium, r²SCAN has at most about 10^-16 of the guests as interstitials at 400 °C. So a measured diffusivity would be that much lower, unless the guest moves faster with vacancies, which wasn't calculated. Such traps lower the effective diffusivity, but not the steady permeation by interstitials.", "values": {"migration barrier along [0 1 0], eV": {"static": {"r²SCAN": 2.16, "r²SCAN+rVV10": 2.22, "PBEsol": 1.84, "RPBE": 1.8}, "with zero-point energies": {"r²SCAN": 2.16, "r²SCAN+rVV10": 2.21, "PBEsol": 1.83, "RPBE": 1.79}}, "migration barrier in all three dimensions, eV": {"static": {"r²SCAN": 2.38, "r²SCAN+rVV10": 2.45, "PBEsol": 2.27, "RPBE": 2.14}, "with zero-point energies": {"r²SCAN": 2.38, "r²SCAN+rVV10": 2.45, "PBEsol": 2.27, "RPBE": 2.14}}, "agreement": "r²SCAN, r²SCAN+rVV10, PBEsol and RPBE put the lowest static barrier from 1.80 to 2.22 eV, a spread of 19% of r²SCAN's value.", "diffusivity in the fastest direction": {"direction, in r²SCAN at 400 °C": "along [0 1 0]", "log₁₀ D, with D in m²/s": {"100 °C": {"r²SCAN": -36.0, "r²SCAN+rVV10": -36.7, "PBEsol": -31.8, "RPBE": -31.1}, "400 °C": {"r²SCAN": -23.0, "r²SCAN+rVV10": -23.4, "PBEsol": -20.8, "RPBE": -20.4}, "800 °C": {"r²SCAN": -17.0, "r²SCAN+rVV10": -17.3, "PBEsol": -15.7, "RPBE": -15.4}}, "activation energy at 400 °C, eV": {"r²SCAN": 2.15, "r²SCAN+rVV10": 2.21, "PBEsol": 1.84, "RPBE": 1.78}, "log₁₀ D₀ at 400 °C, with D₀ in m²/s": {"r²SCAN": -6.9, "r²SCAN+rVV10": -6.9, "PBEsol": -7.0, "RPBE": -7.0}}, "diffusivity in the slowest direction": {"direction, in r²SCAN at 400 °C": "along [1 0 0]", "log₁₀ D, with D in m²/s": {"100 °C": {"r²SCAN": -39.0, "r²SCAN+rVV10": -39.8, "PBEsol": -37.5, "RPBE": -35.7}, "400 °C": {"r²SCAN": -24.7, "r²SCAN+rVV10": -25.1, "PBEsol": -23.9, "RPBE": -22.9}, "800 °C": {"r²SCAN": -18.1, "r²SCAN+rVV10": -18.4, "PBEsol": -17.6, "RPBE": -17.0}}, "activation energy at 400 °C, eV": {"r²SCAN": 2.37, "r²SCAN+rVV10": 2.43, "PBEsol": 2.26, "RPBE": 2.12}, "log₁₀ D₀ at 400 °C, with D₀ in m²/s": {"r²SCAN": -7.0, "r²SCAN+rVV10": -7.0, "PBEsol": -7.0, "RPBE": -7.0}}, "log₁₀ of the permeability in the fastest direction, in atoms m⁻¹ s⁻¹": {"under Br₂": {"100 °C": {"r²SCAN": -87.4, "r²SCAN+rVV10": -87.0, "PBEsol": -84.5, "RPBE": -84.9}, "400 °C": {"r²SCAN": -40.7, "r²SCAN+rVV10": -40.4, "PBEsol": -39.1, "RPBE": -39.3}, "800 °C": {"r²SCAN": -18.9, "r²SCAN+rVV10": -18.8, "PBEsol": -18.0, "RPBE": -18.1}}, "under HBr and H₂": {"100 °C": {"r²SCAN": -95.1, "r²SCAN+rVV10": -94.6, "PBEsol": -92.0, "RPBE": -91.7}, "400 °C": {"r²SCAN": -45.1, "r²SCAN+rVV10": -44.8, "PBEsol": -43.5, "RPBE": -43.3}, "800 °C": {"r²SCAN": -21.9, "r²SCAN+rVV10": -21.7, "PBEsol": -20.9, "RPBE": -20.8}}}}, "the lowest form, in r²SCAN": {"form": "The guest is on a site of Si, 0.07 Å from its centre. Site with no atom of its own within 0.7 Å: Si (2.6 Å from the guest). An atom of Si (3.2 Å from the guest) lies off the sites, or shares one. An atom of Si (3.6 Å from the guest) lies off the sites, or shares one.", "guest's nearest atoms' distances, Å": {"Rh": [2.51, 2.54, 2.57, 2.63, 2.63, 2.66], "Si": [2.86, 3.14, 3.2, 3.25]}, "guest's Bader charge, e": -0.26, "guest's Bader volume, Å³": 17.2, "quanta of the guest's vibrations, meV": [20, 23, 24], "relaxation volume, Å³": 24.7, "strain energy of the fixed cell, eV": 0.33, "atoms around the guest (x y z from it, Å)": "Rh 1.82 0.07 -1.73; Rh -1.02 1.74 1.54; Rh -1.02 -1.62 1.72; Rh -1.05 0.25 -2.40; Rh 1.83 -1.64 0.96; Rh 1.78 1.74 0.93; Si -2.09 1.80 -0.74; Si 0.21 -3.13 0.03; Si -2.48 -1.33 -1.51; Si 0.04 3.25 -0.02"}, "the highest saddle for travel along [0 1 0], in r²SCAN": {"on a hop in which": "the guest moves 2.66 Å, an atom of Si moves 1.76 Å and an atom of Si moves 1.76 Å", "form": "The guest lies 1.57 Å from the nearest site, which is one of Si. Sites with no atom of their own within 0.7 Å: Si (1.6 Å from the guest), Si (1.6 Å from the guest). An atom of Si (2.6 Å from the guest) lies off the sites, or shares one. An atom of Si (2.6 Å from the guest) lies off the sites, or shares one.", "guest's nearest atoms' distances, Å": {"Rh": [2.25, 2.37], "Si": [2.54, 2.63, 2.63]}, "guest's Bader charge, e": -0.35, "guest's Bader volume, Å³": 17.2, "quanta of the guest's vibrations across the path, meV": [24, 32], "relaxation volume, Å³": 29.7, "strain energy of the fixed cell, eV": 0.48, "atoms around the guest (x y z from it, Å)": "Rh 0.84 0.00 2.09; Rh -2.11 0.00 1.08; Si 2.24 0.00 -1.20; Si -0.34 2.55 -0.54; Si -0.34 -2.55 -0.54; Rh 0.83 1.61 -2.40; Rh 0.83 -1.61 -2.40; Rh -2.07 1.54 -1.69; Rh -2.07 -1.54 -1.69; Si -0.98 0.00 -3.24"}, "the highest saddle for travel in all three dimensions, in r²SCAN": {"on a hop in which": "the guest moves 3.07 Å, an atom of Si moves 2.42 Å and an atom of Si moves 1.91 Å", "form": "The guest lies 1.59 Å from the nearest site, which is one of Rh. Site with no atom of its own within 0.7 Å: Si (2.1 Å from the guest). An atom of Si (3.1 Å from the guest) lies off the sites, or shares one.", "guest's nearest atoms' distances, Å": {"Rh": [2.25, 2.28, 2.42], "Si": [2.38, 2.76, 2.77]}, "guest's Bader charge, e": -0.43, "guest's Bader volume, Å³": 16.7, "quanta of the guest's vibrations across the path, meV": [27, 41], "relaxation volume, Å³": 30.5, "strain energy of the fixed cell, eV": 0.5, "atoms around the guest (x y z from it, Å)": "Rh 0.22 2.18 -0.50; Rh 0.14 -2.20 -0.60; Si 2.32 -0.01 0.55; Rh 0.16 -0.03 2.41; Si -1.71 1.69 1.34; Si -1.73 -1.72 1.32; Si -1.01 -1.24 -2.60; Rh -2.61 1.74 -0.91; Rh -2.66 -1.71 -0.95; Si 1.17 1.63 -2.63; Si 1.36 -1.56 -2.72"}, "path": {"about": "These hops can be repeated without end, with any steps between forms that differ by under 0.35 Å, which are taken to have no barrier and aren't listed. Energies here are r²SCAN's with the quicker settings, which can be 0.1 eV or more off, over form A, which is the lowest. A form with no energy wasn't fully relaxed in DFT, and its shape may be a learned potential's.", "forms": {"A": {"energy, eV": 0.0, "form": "The guest is on a site of Si, 0.07 Å from its centre. Site with no atom of its own within 0.7 Å: Si (2.6 Å from the guest). An atom of Si (3.2 Å from the guest) lies off the sites, or shares one. An atom of Si (3.6 Å from the guest) lies off the sites, or shares one.", "guest's nearest atoms' distances, Å": {"Rh": [2.51, 2.54, 2.57, 2.63, 2.63, 2.66], "Si": [2.86, 3.14, 3.2, 3.25]}}, "B": {"energy, eV": null, "form": "The guest is on a site of Si, 0.11 Å from its centre. An atom of Si (4.1 Å from the guest) lies off the sites, or shares one.", "guest's nearest atoms' distances, Å": {"Rh": [2.51, 2.56, 2.59, 2.59, 2.62, 2.68], "Si": [2.77, 2.87, 3.16, 3.18]}}, "C": {"energy, eV": null, "form": "The guest is on a site of Si, 0.19 Å from its centre. An atom of Si (4.4 Å from the guest) lies off the sites, or shares one.", "guest's nearest atoms' distances, Å": {"Rh": [2.53, 2.56, 2.56, 2.57, 2.62, 2.75], "Si": [2.81, 2.92, 3.14, 3.17]}}, "D": {"energy, eV": 0.08, "form": "The guest is on a site of Si, 0.09 Å from its centre. Site with no atom of its own within 0.7 Å: Si (2.6 Å from the guest). An atom of Si (3.4 Å from the guest) lies off the sites, or shares one. An atom of Si (3.4 Å from the guest) lies off the sites, or shares one.", "guest's nearest atoms' distances, Å": {"Rh": [2.5, 2.55, 2.58, 2.61, 2.65, 2.71], "Si": [2.83, 3.14, 3.24]}}, "E": {"energy, eV": null, "form": "The guest is on a site of Si, 0.11 Å from its centre. An atom of Si (4.4 Å from the guest) lies off the sites, or shares one.", "guest's nearest atoms' distances, Å": {"Rh": [2.57, 2.58, 2.59, 2.59, 2.61, 2.64], "Si": [2.83, 2.85, 3.13, 3.15]}}, "F": {"energy, eV": 0.24, "form": "The guest is on a site of Si, 0.1 Å from its centre. An atom of Si (3.2 Å from the guest) lies off the sites, or shares one.", "guest's nearest atoms' distances, Å": {"Rh": [2.53, 2.53, 2.56, 2.63, 2.7, 2.7], "Si": [2.78, 2.78, 3.19, 3.19, 3.22]}}, "G": {"energy, eV": null, "form": "The guest is on a site of Si, 0.61 Å from its centre. An atom of Si (2.4 Å from the guest) lies off the sites, or shares one.", "guest's nearest atoms' distances, Å": {"Rh": [2.33, 2.47, 2.48, 2.71, 3.02], "Si": [2.43, 2.79]}}}, "hops": [{"from": "A", "to": "B", "top, eV": null, "note": "No saddle was shown to join these forms. The path is a learned potential's or a straight one, which DFT checked only by single points."}, {"from": "C", "to": "D", "top, eV": null, "note": "No saddle was shown to join these forms. The path is a learned potential's or a straight one, which DFT checked only by single points."}, {"from": "D", "to": "E", "in which": "an atom of Si moves 3.05 Å, an atom of Si moves 2.42 Å and an atom of Si moves 1.43 Å", "top, eV": 2.05}, {"from": "E", "to": "F", "top, eV": null, "note": "No saddle was shown to join these forms. The path is a learned potential's or a straight one, which DFT checked only by single points."}, {"from": "F", "to": "E", "top, eV": null, "note": "No saddle was shown to join these forms. The path is a learned potential's or a straight one, which DFT checked only by single points."}, {"from": "E", "to": "D", "in which": "an atom of Si moves 3.05 Å, an atom of Si moves 2.42 Å and an atom of Si moves 1.43 Å", "top, eV": 2.05}, {"from": "D", "to": "G", "in which": "an atom of Si moves 2.77 Å and an atom of Si moves 1.46 Å", "top, eV": 1.92}, {"from": "G", "to": "G", "in which": "the guest moves 2.66 Å, an atom of Si moves 1.76 Å and an atom of Si moves 1.76 Å", "top, eV": 2.15}, {"from": "G", "to": "D", "in which": "an atom of Si moves 2.77 Å and an atom of Si moves 1.46 Å", "top, eV": 1.92}, {"from": "D", "to": "C", "top, eV": null, "note": "No saddle was shown to join these forms. The path is a learned potential's or a straight one, which DFT checked only by single points."}, {"from": "B", "to": "A", "top, eV": null, "note": "No saddle was shown to join these forms. The path is a learned potential's or a straight one, which DFT checked only by single points."}]}, "notes_on_the_results": {"doubts": ["In the lowest interstitial at least one of the host's atoms has left its own site, which may take a high barrier. The values assume that such an atom stays near, though it may go off altogether and leave the guest with a vacancy.", "The fixed cell holds 0.33 eV of strain with the lowest interstitial, and in a larger one its energy would probably be lower by half of that or more.", "The fixed cell holds 0.48 eV of strain with the highest saddle, and in a larger one its energy would probably be lower by half of that or more.", "The fixed cell holds 0.50 eV of strain with the highest saddle of a further direction, and in a larger one its energy would probably be lower by half of that or more."]}, "run_times": ["a perfect crystal, relaxed in r²SCAN in VASP, 4 runs (1 to 8 atoms): 74 to 798 s each on 32 vCPUs (AMD EPYC, Intel Xeon).", "a perfect crystal, relaxed in PBEsol in VASP, 3 runs (1 to 8 atoms): 35 to 871 s each on 32 vCPUs (AMD EPYC).", "a perfect crystal, relaxed in RPBE in VASP, 3 runs (1 to 8 atoms): 33 to 581 s each on 32 vCPUs (AMD EPYC, Intel Xeon).", "a perfect crystal, relaxed in r²SCAN+rVV10 in VASP, 3 runs (1 to 8 atoms): 77 to 952 s each on 32 vCPUs (AMD EPYC).", "a reference gas, relaxed in r²SCAN in VASP, with its vibrations, 3 runs (2 atoms): 171 to 225 s each on 16 vCPUs (AMD EPYC).", "a reference gas, relaxed in PBEsol in VASP, with its vibrations, 3 runs (2 atoms): 78 to 195 s each on 16 vCPUs (AMD EPYC).", "a reference gas, relaxed in RPBE in VASP, with its vibrations, 3 runs (2 atoms): 80 to 177 s each on 16 vCPUs (AMD EPYC).", "a reference gas, relaxed in r²SCAN+rVV10 in VASP, with its vibrations, 3 runs (2 atoms): 389 to 766 s each on 16 vCPUs (AMD EPYC).", "single points in r²SCAN and r²SCAN+rVV10 in VASP, with Bader charges by critic2, and r²SCAN's levels on the fine mesh, 9 runs (96 to 97 atoms): 2,313 to 9,684 s each on 32 vCPUs (AMD EPYC, Intel Xeon).", "a PBEsol single point in VASP, on the coarse mesh, 9 runs (96 to 97 atoms): 439 to 806 s each on 16 vCPUs (AMD EPYC, Intel Xeon).", "a RPBE single point in VASP, on the coarse mesh, 9 runs (96 to 97 atoms): 431 to 739 s each on 16 vCPUs (AMD EPYC, Intel Xeon).", "a search for forms and paths with the learned potential PET-OMat-S 1.0, which only proposes structures (97 atoms): 981 s on 8 vCPUs (AMD EPYC).", "a search for forms and paths with the learned potential PET-MAD-S 1.6, which only proposes structures (97 atoms): 2,358 s on 8 vCPUs (AMD EPYC).", "the choice of the next runs, with any further paths from the learned potential PET-OMat-S 1.0, 18 runs: 2 to 37 s each on 4 vCPUs (AMD EPYC, Intel Xeon).", "a r²SCAN single point in VASP, to screen a proposed structure, 91 runs (97 atoms): 299 to 761 s each on 16 vCPUs (AMD EPYC, Intel Xeon).", "a r²SCAN relaxation in VASP, with the guest's force constants, 4 runs (97 atoms): 1,165 to 3,278 s each on 32 vCPUs (AMD EPYC, Intel Xeon).", "a r²SCAN search for a saddle in VASP, with the guest's force constants and a descent to its ends, 8 runs (97 atoms): 1,859 to 7,897 s each on 32 vCPUs (AMD EPYC).", "a r²SCAN search for a saddle in VASP, from an elastic band, with the guest's force constants and a descent to its ends (97 atoms): 13,656 s on 32 vCPUs (AMD EPYC).", "PBEsol single points in VASP, with and without spin, 2 runs (97 atoms): 1,269 to 1,500 s each on 16 vCPUs (AMD EPYC)."]}